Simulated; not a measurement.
{"series": "Adsorption of GaMe3 on bare oxides, beyond DFT", "what_changes": "the oxide", "about": "These values are gathered from the members' own records, and the series may have further members that aren't given here. A pair of members is compared in the methods that have both. The methods disagree on it if two put it in opposite orders, each by more than any stated margin, and it's otherwise too close to tell if one is within that margin. Signs are counted likewise. A percentage is null where the mean size is within the margin. Agreement between methods doesn't show that they're right.", "quantities": [{"quantity": "adsorption energy, in eV", "methods_and_checks": ["Plane-wave PAW DFT, with one adsorbate in a periodic slab's cell. A learned potential proposed the poses, r²SCAN+rVV10 relaxed the best, and the other functionals took its lowest structure, which they relaxed again on metals and left as it was elsewhere, so another form may be lower in them. Each value is for the lowest structure found in which the adsorbate stays whole, counted from the clean slab and the free adsorbate, and is negative for binding. A member that reacted in every start, or in effect in its lowest structure, is missing. Reactions weren't searched for and no barrier was calculated, so a member with no remark on a lower product may be only metastable too. Members can also differ in their cell, as each one's coverage shows, and unlike surfaces in their slab's thickness and in how fully they're ended. The methods beyond DFT are single points on r²SCAN+rVV10's structures. The RPA takes the whole slab and PBEsol's orbitals, and rSE adds renormalised single excitations. A CCSD(T)-corrected value is RPA+rSE's on the slab, or failing that r²SCAN+rVV10's, plus CCSD(T)'s difference from it on a capped cluster."], "members": [{"member": "bare α-Al₂O₃(0001)", "note": "0.7 per nm²; Ga bonded to the surface's O at 2.00 Å; the search also met a lower product of a reaction, at -3.02 eV in r²SCAN+rVV10; in r²SCAN+rVV10 its class is unchecked against measurements; in RPA+rSE its class is unchecked against measurements", "RPA+rSE": -1.66, "RPA": -1.38, "r²SCAN+rVV10": -1.8, "rev-vdW-DF2": -1.49, "RPBE-D3": -1.41, "HSE06-D3": -1.85, "ωB97M-V": -1.76}, {"member": "bare anatase TiO₂(101)", "note": "0.9 per nm²; Ga bonded to the surface's O at 2.13 Å; in r²SCAN+rVV10 its class is unchecked against measurements; in RPA+rSE its class is unchecked against measurements", "RPA+rSE": -1.35, "RPA": -0.86, "r²SCAN+rVV10": -1.13, "rev-vdW-DF2": -0.85, "RPBE-D3": -1.0, "HSE06-D3": -1.21, "ωB97M-V": -1.11}, {"member": "bare monoclinic ZrO₂(-111)", "note": "0.8 per nm²; Ga bonded to the surface's O at 2.01 Å; in r²SCAN+rVV10 its class is unchecked against measurements; in RPA+rSE its class is unchecked against measurements", "RPA+rSE": -1.48, "RPA": -1.29, "r²SCAN+rVV10": -1.57, "rev-vdW-DF2": -1.18, "RPBE-D3": -1.09, "HSE06-D3": -1.72, "ωB97M-V": -1.58}, {"member": "bare monoclinic HfO₂(-111)", "note": "0.8 per nm²; Ga bonded to the surface's O at 1.94 Å; in r²SCAN+rVV10 its class is unchecked against measurements; in RPA+rSE its class is unchecked against measurements", "RPA+rSE": -1.56, "RPA": -1.35, "r²SCAN+rVV10": -1.6, "rev-vdW-DF2": -1.21, "RPBE-D3": -1.09, "HSE06-D3": -1.68, "ωB97M-V": -1.62}], "agreement": {"margin": 0.05, "all methods": {"on_each_member's_sign": {"agree": 4, "disagree": 0}, "on_each_pair's_order": {"agree": 4, "disagree": 0, "too_close_to_tell": 2}}, "RPA against RPA+rSE": {"on_each_member's_sign": {"agree": 4, "disagree": 0}, "on_each_pair's_order": {"agree": 5, "disagree": 0, "too_close_to_tell": 1}, "mean_difference": 0.292, "mean_absolute_difference_as_percent_of_the_mean_size": 19.3, "mean_absolute_difference_in_changes_between_members_as_percent_of_their_mean_size": 96.0}, "r²SCAN+rVV10 against RPA+rSE": {"on_each_member's_sign": {"agree": 4, "disagree": 0}, "on_each_pair's_order": {"agree": 5, "disagree": 0, "too_close_to_tell": 1}, "mean_difference": -0.0125, "mean_absolute_difference_as_percent_of_the_mean_size": 8.1, "mean_absolute_difference_in_changes_between_members_as_percent_of_their_mean_size": 111.9}, "rev-vdW-DF2 against RPA+rSE": {"on_each_member's_sign": {"agree": 4, "disagree": 0}, "on_each_pair's_order": {"agree": 5, "disagree": 0, "too_close_to_tell": 1}, "mean_difference": 0.33, "mean_absolute_difference_as_percent_of_the_mean_size": 21.8, "mean_absolute_difference_in_changes_between_members_as_percent_of_their_mean_size": 103.0}, "RPBE-D3 against RPA+rSE": {"on_each_member's_sign": {"agree": 4, "disagree": 0}, "on_each_pair's_order": {"agree": 5, "disagree": 0, "too_close_to_tell": 1}, "mean_difference": 0.365, "mean_absolute_difference_as_percent_of_the_mean_size": 24.1, "mean_absolute_difference_in_changes_between_members_as_percent_of_their_mean_size": 69.3}, "HSE06-D3 against RPA+rSE": {"on_each_member's_sign": {"agree": 4, "disagree": 0}, "on_each_pair's_order": {"agree": 5, "disagree": 0, "too_close_to_tell": 1}, "mean_difference": -0.102, "mean_absolute_difference_as_percent_of_the_mean_size": 11.4, "mean_absolute_difference_in_changes_between_members_as_percent_of_their_mean_size": 119.8}, "ωB97M-V against RPA+rSE": {"on_each_member's_sign": {"agree": 4, "disagree": 0}, "on_each_pair's_order": {"agree": 5, "disagree": 0, "too_close_to_tell": 1}, "mean_difference": -0.005, "mean_absolute_difference_as_percent_of_the_mean_size": 8.3, "mean_absolute_difference_in_changes_between_members_as_percent_of_their_mean_size": 105.0}}}]}